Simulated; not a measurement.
{"series": "Diffusion of Si along the Σ7 (321)[-111] symmetric tilt boundary of metals", "what_changes": "the host", "about": "These values are gathered from the members' own records, and the series may have further members that aren't given here. A pair of members is compared in the methods that have both. The methods disagree on it if two put it in opposite orders, each by more than any stated margin, and it's otherwise too close to tell if one is within that margin. Signs are counted likewise. A percentage is null where the mean size is within the margin. Agreement between methods doesn't show that they're right.", "quantities": [{"quantity": "activation energy in the easiest direction, in eV", "methods_and_checks": ["r²SCAN forms and saddles in the DFT code, from a learned potential's search, with the other methods as single points on those structures, scaled to their own lattices. They're at 0 K, with one defect in a small periodic cell. Each activation energy counts from the lowest state in its own cell, so a boundary that binds the mover can have a higher one than the crystal and still carry more. H, B, C, N and O were made to travel only as interstitials. This sort missed its lab check, of activation energies in metals. Differences between guests in one metal were off by 0.41 eV, or 148% of their measured size. Differences between metals' self-diffusion were off by 0.50 eV, or 54% of their measured size. Most guests' measurements are of the triple product, which includes segregation, and were compared with the route's top over the guest in the perfect crystal. The median of three of our higher-energy boundaries stood for a polycrystal. Each was taken in its easiest direction, though a real polycrystal needs the harder ones too."], "members": [{"member": "Al (fcc)", "r²SCAN": 0.97, "PBEsol": 0.91, "RPBE": 0.81}, {"member": "Cu (fcc)", "r²SCAN": 1.31, "PBEsol": 1.34, "RPBE": 1.17}, {"member": "Mo (bcc)", "r²SCAN": 1.2, "PBEsol": 1.21, "RPBE": 1.05}, {"member": "Rh (fcc)", "r²SCAN": 2.13, "PBEsol": 2.25, "RPBE": 1.94}, {"member": "W (bcc)", "r²SCAN": 0.82, "PBEsol": 0.87, "RPBE": 0.73}, {"member": "Ir (fcc)", "r²SCAN": 2.39, "PBEsol": 2.52, "RPBE": 2.17}], "agreement": {"margin": 0.05, "all methods": {"on_each_member's_sign": {"agree": 6, "disagree": 0}, "on_each_pair's_order": {"agree": 14, "disagree": 0, "too_close_to_tell": 1}}, "PBEsol against r²SCAN": {"on_each_member's_sign": {"agree": 6, "disagree": 0}, "on_each_pair's_order": {"agree": 14, "disagree": 0, "too_close_to_tell": 1}, "mean_difference": 0.0467, "mean_absolute_difference_as_percent_of_the_mean_size": 4.5, "mean_absolute_difference_in_changes_between_members_as_percent_of_their_mean_size": 11.4}, "RPBE against r²SCAN": {"on_each_member's_sign": {"agree": 6, "disagree": 0}, "on_each_pair's_order": {"agree": 15, "disagree": 0}, "mean_difference": -0.158, "mean_absolute_difference_as_percent_of_the_mean_size": 10.8, "mean_absolute_difference_in_changes_between_members_as_percent_of_their_mean_size": 7.1}}}, {"quantity": "segregation energy of the lowest state, in eV (negative where it's bound)", "methods_and_checks": ["r²SCAN forms and saddles in the DFT code, from a learned potential's search, with the other methods as single points on those structures, scaled to their own lattices. They're at 0 K, with one defect in a small periodic cell. Each activation energy counts from the lowest state in its own cell, so a boundary that binds the mover can have a higher one than the crystal and still carry more. H, B, C, N and O were made to travel only as interstitials. This sort missed its lab check, of activation energies in metals. Differences between guests in one metal were off by 0.41 eV, or 148% of their measured size. Differences between metals' self-diffusion were off by 0.50 eV, or 54% of their measured size. Most guests' measurements are of the triple product, which includes segregation, and were compared with the route's top over the guest in the perfect crystal. The median of three of our higher-energy boundaries stood for a polycrystal. Each was taken in its easiest direction, though a real polycrystal needs the harder ones too."], "members": [{"member": "Al (fcc)", "r²SCAN": -0.37, "PBEsol": -0.28, "RPBE": -0.28}, {"member": "Cu (fcc)", "r²SCAN": -0.39, "PBEsol": -0.39, "RPBE": -0.38}, {"member": "Mo (bcc)", "r²SCAN": -1.01, "PBEsol": -0.92, "RPBE": -0.91}, {"member": "Rh (fcc)", "r²SCAN": -0.86, "PBEsol": -0.89, "RPBE": -0.84}, {"member": "W (bcc)", "r²SCAN": -1.31, "PBEsol": -1.21, "RPBE": -1.19}, {"member": "Ir (fcc)", "r²SCAN": -0.91, "PBEsol": -0.96, "RPBE": -0.89}], "agreement": {"margin": 0.05, "all methods": {"on_each_member's_sign": {"agree": 6, "disagree": 0}, "on_each_pair's_order": {"agree": 11, "disagree": 0, "too_close_to_tell": 4}}, "PBEsol against r²SCAN": {"on_each_member's_sign": {"agree": 6, "disagree": 0}, "on_each_pair's_order": {"agree": 11, "disagree": 0, "too_close_to_tell": 4}, "mean_difference": 0.0333, "mean_absolute_difference_as_percent_of_the_mean_size": 7.4, "mean_absolute_difference_in_changes_between_members_as_percent_of_their_mean_size": 18.2}, "RPBE against r²SCAN": {"on_each_member's_sign": {"agree": 6, "disagree": 0}, "on_each_pair's_order": {"agree": 12, "disagree": 0, "too_close_to_tell": 3}, "mean_difference": 0.06, "mean_absolute_difference_as_percent_of_the_mean_size": 7.4, "mean_absolute_difference_in_changes_between_members_as_percent_of_their_mean_size": 13.0}}}, {"quantity": "activation energy in the easiest direction less the perfect crystal's, in eV", "methods_and_checks": ["r²SCAN forms and saddles in the DFT code, from a learned potential's search, with the other methods as single points on those structures, scaled to their own lattices. They're at 0 K, with one defect in a small periodic cell. Each activation energy counts from the lowest state in its own cell, so a boundary that binds the mover can have a higher one than the crystal and still carry more. H, B, C, N and O were made to travel only as interstitials. This sort missed its lab check, of activation energies in metals. Differences between guests in one metal were off by 0.41 eV, or 148% of their measured size. Differences between metals' self-diffusion were off by 0.50 eV, or 54% of their measured size. Most guests' measurements are of the triple product, which includes segregation, and were compared with the route's top over the guest in the perfect crystal. The median of three of our higher-energy boundaries stood for a polycrystal. Each was taken in its easiest direction, though a real polycrystal needs the harder ones too."], "members": [{"member": "Al (fcc)", "r²SCAN": -0.38, "PBEsol": -0.36, "RPBE": -0.31}, {"member": "Cu (fcc)", "r²SCAN": -0.51, "PBEsol": -0.53, "RPBE": -0.39}, {"member": "Mo (bcc)", "r²SCAN": -3.04, "PBEsol": -2.86, "RPBE": -2.74}, {"member": "Rh (fcc)", "r²SCAN": -0.73, "PBEsol": -0.99, "RPBE": -0.68}, {"member": "W (bcc)", "r²SCAN": -4.44, "PBEsol": -4.1, "RPBE": -3.95}, {"member": "Ir (fcc)", "r²SCAN": -0.83, "PBEsol": -1.09, "RPBE": -0.81}], "agreement": {"margin": 0.05, "all methods": {"on_each_member's_sign": {"agree": 6, "disagree": 0}, "on_each_pair's_order": {"agree": 15, "disagree": 0}}, "PBEsol against r²SCAN": {"on_each_member's_sign": {"agree": 6, "disagree": 0}, "on_each_pair's_order": {"agree": 15, "disagree": 0}, "mean_difference": 0.0, "mean_absolute_difference_as_percent_of_the_mean_size": 10.9, "mean_absolute_difference_in_changes_between_members_as_percent_of_their_mean_size": 15.6}, "RPBE against r²SCAN": {"on_each_member's_sign": {"agree": 6, "disagree": 0}, "on_each_pair's_order": {"agree": 15, "disagree": 0}, "mean_difference": 0.175, "mean_absolute_difference_as_percent_of_the_mean_size": 10.6, "mean_absolute_difference_in_changes_between_members_as_percent_of_their_mean_size": 11.3}}}, {"quantity": "activation energy of that mover's dilute flux in the easiest direction less the perfect crystal's, in eV (with the segregation energy counted)", "methods_and_checks": ["r²SCAN forms and saddles in the DFT code, from a learned potential's search, with the other methods as single points on those structures, scaled to their own lattices. They're at 0 K, with one defect in a small periodic cell. Each activation energy counts from the lowest state in its own cell, so a boundary that binds the mover can have a higher one than the crystal and still carry more. H, B, C, N and O were made to travel only as interstitials. This sort missed its lab check, of activation energies in metals. Differences between guests in one metal were off by 0.41 eV, or 148% of their measured size. Differences between metals' self-diffusion were off by 0.50 eV, or 54% of their measured size. Most guests' measurements are of the triple product, which includes segregation, and were compared with the route's top over the guest in the perfect crystal. The median of three of our higher-energy boundaries stood for a polycrystal. Each was taken in its easiest direction, though a real polycrystal needs the harder ones too."], "members": [{"member": "Al (fcc)", "r²SCAN": -0.75, "PBEsol": -0.65, "RPBE": -0.59}, {"member": "Cu (fcc)", "r²SCAN": -0.9, "PBEsol": -0.92, "RPBE": -0.77}, {"member": "Mo (bcc)", "r²SCAN": -4.05, "PBEsol": -3.79, "RPBE": -3.65}, {"member": "Rh (fcc)", "r²SCAN": -1.58, "PBEsol": -1.88, "RPBE": -1.52}, {"member": "W (bcc)", "r²SCAN": -5.74, "PBEsol": -5.32, "RPBE": -5.15}, {"member": "Ir (fcc)", "r²SCAN": -1.74, "PBEsol": -2.04, "RPBE": -1.71}], "agreement": {"margin": 0.05, "all methods": {"on_each_member's_sign": {"agree": 6, "disagree": 0}, "on_each_pair's_order": {"agree": 15, "disagree": 0}}, "PBEsol against r²SCAN": {"on_each_member's_sign": {"agree": 6, "disagree": 0}, "on_each_pair's_order": {"agree": 15, "disagree": 0}, "mean_difference": 0.0267, "mean_absolute_difference_as_percent_of_the_mean_size": 9.5, "mean_absolute_difference_in_changes_between_members_as_percent_of_their_mean_size": 15.6}, "RPBE against r²SCAN": {"on_each_member's_sign": {"agree": 6, "disagree": 0}, "on_each_pair's_order": {"agree": 15, "disagree": 0}, "mean_difference": 0.228, "mean_absolute_difference_as_percent_of_the_mean_size": 9.3, "mean_absolute_difference_in_changes_between_members_as_percent_of_their_mean_size": 11.1}}}]}